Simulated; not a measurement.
{"property": "local vibrational modes of a defect", "host": "α-quartz SiO₂", "formula": "SiO2", "defect": "Ge on a site of Si paired with N on a site of O", "symbol": "Ge_Si–N_O", "charge": "0", "space_group_of_the_host": "P3_221", "series": ["Local modes of N on a site of O paired with another defect, in α-quartz SiO₂", "Local modes of Ge_Si–N_O in α-quartz SiO₂, by charge", "Local modes of Ge_Si–N_O(0) across hosts"], "method": "Every value is calculated by DFT, and not measured, in the plane-wave PAW program VASP 6.6.1, and is in the meta-GGA r²SCAN unless it's under another method's name. The cell has 72 sites, on the lattice of r²SCAN in our DFT code, with one mean-value k-point, a cutoff of 500 eV and the PAW files Ge_d, N_GW_new, O_GW_new and Si. Each run began with a rough one in PBEsol. The form and spin that it starts from were the lowest at this charge in HSE06, in a search of many sites, shapes and spins in our DFT code, on an earlier build, in which this charge is stable for some Fermi levels. That leaves out states whose carrier spreads into the host's bands. Such a search misses a lower form in about 4% of cases. r²SCAN relaxed that start, and moved the light atom (N#1) by ±0.02 Å along three axes. The other force constants began as the perfect supercell's in r²SCAN, with guessed springs for new bonds. Those that a local mode needs were then calculated, by further moves along it, until at least 95% of it lay along calculated moves. That analysis is by our own code. To compare methods, the screened hybrid HSE06 and the GGAs PBEsol and RPBE were each set to relax the defect in that cell, and to move it there along the highest of those modes, up to three (only the highest of a degenerate set), allowing for a small change in their shape. All keep that one lattice. Each method's own would change its values. There is no dispersion term, spin–orbit coupling, temperature or zero-point expansion of the lattice.", "lab_check": "For modes of heavier atoms, r²SCAN passed a check against 45 measured lines in semiconductors, with none in an oxide. It found no mode for one. Its harmonic values of the rest were 2.0% off on average and 9% at worst, and its changes between defects in one host were 8% off, with the right sign in 269 of the 270 that were over 3%. HSE06 was about 2% off, and PBEsol and RPBE 3 to 4% too low. Over both H and heavier atoms, 45 isotope shifts were 4.6% off. Most of the measured lines were read in abstracts, reviews and tables, and no mode in a gap of the host's bands was among them.", "known_error": "In 95 defects in oxides, nitrides and other crystals with wide gaps, a cell of about twice this size changed local modes by 0.5% on average and 2.6% at most, but for one that relaxed otherwise. A 2×2×2 k-mesh changed those of about 120 defects by 0.2% on average and 3% at most. Harder PAW files at 950 eV changed 115 defects' modes by 0.5% on average and 7% at most. Moving every atom changed three defects' by at most 0.2%. A mode near a band's edge can count as local in one cell and not in another, and one can be missed if it's weakly localised, above all in a gap, or if it lies mostly on a displaced neighbour. Under 1,000 cm⁻¹ HSE06's values, which come from its forces, are now and then rough. ", "definitions": "A local mode here lies outside the perfect crystal's phonon bands (over 1% above their top, or in a gap and 2.5% clear of them), and has at least 30% of its kinetic energy on the light atoms and their neighbours. The defect's other atoms may have modes of their own, which are given apart, and only where they were calculated and lie over 2% above the bands. The point group is that of the atoms within about 3 Å of the defect, to 0.05 Å. Modes that it makes degenerate are given as one, at their mean, since the cell's shape and its k-points can split them, and can lower the point group too. Wavenumbers are harmonic unless they're called anharmonic, and are for each element's commonest isotope. Whether a mode shows in infrared absorption or Raman scattering isn't calculated. A light atom's force constants and own wavenumbers are with every other atom held, along its three principal axes, and aren't lines of a spectrum. Its quartiles are those of the wavenumbers among which its kinetic energy along that axis is shared once all atoms move. Inside the host's bands these are rough, since they rest mostly on the perfect crystal's force constants, and are no sharp lines. A small v is a vacancy.", "structure_in_r²SCAN": {"shape": "One Ge lies on a 4-fold site of Si, with 3 O at 1.74 Å and 1 N at 1.81 Å. One N lies on a 2-fold site of O, with 1 Si at 1.72 Å and 1 Ge at 1.81 Å. Those two atoms are 1.81 Å apart.", "point_group": "C1", "atoms_Å": {"N#1": "0.000 0.000 0.000", "Si#2": "1.128 -1.189 -0.516", "Ge#3": "0.132 1.192 1.349"}, "largest_force_left_eV/Å": 0.003}, "electrons_in_r²SCAN": {"net_spin_μB": 1, "moments_in_the_atoms'_spheres_μB": {"N#1": 0.63}, "least_gap_within_one_spin_at_the_k_point_eV": 2.0, "energies_of_other_net_spins_above_it_unrelaxed_eV": {"3 μB": 6.27}}, "top_of_the_host's_phonon_bands_in_r²SCAN": "1226 cm⁻¹, from the force constants of a perfect cell of 144 sites. Those lack the long-range field of the longest longitudinal optical waves, which may lie higher, or in a gap. Without that field a gap among the optical bands can also close, and a mode in it then isn't listed.", "local_modes": [{"r²SCAN_wavenumber_cm⁻¹": 977, "degeneracy": 1, "lies": "in the gap between the host's phonon bands, from 861 to 1062 cm⁻¹", "motion": "N#1 moves to and fro between Si#2 and Ge#3, lengthening one distance as it shortens the other: an asymmetric stretch.", "shares_of_its_kinetic_energy": {"N#1": 0.72, "Si#2": 0.17, "Ge#3": 0.03}, "moves_for_a_longest_of_1": {"N#1": "-0.37 0.76 0.53", "Si#2": "0.19 -0.26 -0.11", "Ge#3": "0.00 -0.06 -0.06"}, "changes_of_bonds_with_those_moves": {"N#1–Si#2": 1.27, "N#1–Ge#3": -0.96}, "direction_of_N#1's_move": "58° from the c axis", "isotopes_in_r²SCAN": [{"change": "¹⁵N in place of ¹⁴N at N#1", "wavenumber_cm⁻¹": 953, "shift_cm⁻¹": -23.8}, {"change": "³⁰Si in place of ²⁸Si at Si#2", "wavenumber_cm⁻¹": 971, "shift_cm⁻¹": -5.4}], "by_method_cm⁻¹": {"r²SCAN": 977, "HSE06": 991, "PBEsol": 955, "RPBE": 939}, "methods'_range_as_%_of_their_mean": 5.4}], "light_atoms_in_r²SCAN": [{"atom": "N#1", "neighbours_Å": {"Si#2": 1.718, "Ge#3": 1.805}, "angle_between_them_°": 129, "principal_axes": [{"axis": "-0.33 0.76 0.56", "force_constant_eV/Å²": 42.1, "own_wavenumber_cm⁻¹": 905, "quartiles_cm⁻¹": [980, 980, 980]}, {"axis": "0.84 -0.04 0.55", "force_constant_eV/Å²": 10.7, "own_wavenumber_cm⁻¹": 455, "quartiles_cm⁻¹": [350, 430, 540]}, {"axis": "-0.44 -0.65 0.62", "force_constant_eV/Å²": 3.89, "own_wavenumber_cm⁻¹": 275, "quartiles_cm⁻¹": [190, 250, 340]}]}], "bonds_by_method_Å": {"N#1–Si#2": {"r²SCAN": 1.718, "HSE06": 1.715, "PBEsol": 1.722, "RPBE": 1.729}}, "host_crystal": {"primitive_cell_Å": ["4.9192 0.0000 0.0000", "-2.4596 4.2602 0.0000", "0.0000 0.0000 5.4160"], "supercell_matrices": {"72 sites": [[-1, -2, -1], [1, 2, -1], [2, 0, -1]]}}, "run_times": ["r²SCAN relaxation, force constants and local modes, in VASP, in the small cell (72 atoms): 1,467 s on 16 vCPUs (AMD EPYC).", "HSE06 relaxation and displacements, in VASP, in the small cell (72 atoms): 1,270 s on 32 vCPUs (Intel Xeon).", "PBEsol relaxation and displacements, in VASP, in the small cell (72 atoms): 570 s on 16 vCPUs (AMD EPYC).", "RPBE relaxation and displacements, in VASP, in the small cell (72 atoms): 652 s on 16 vCPUs (AMD EPYC).", "r²SCAN single point at another spin, in VASP, in the small cell (72 atoms): 214 s on 16 vCPUs (AMD EPYC)."]}